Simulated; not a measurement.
{"capacitor": "A film of wurtzite AlN (0001), 8 cation planes thick, at the polar bulk's lattice, between Nb-ended NbN(111) electrodes", "model": "It's a periodic stack at 0 K, which starts as one domain with abrupt, coherent interfaces, though the search may move their outermost anions. One slab of the electrode joins the film's top to the next image's bottom, which shorts the capacitor. The cell's area is 8.3 Å², each plane has 1 of the film's cations, and the electrodes are strained onto it. Unless a change is named, the film starts stoichiometric, in whole bilayers. Polarisation is counted from the flat, layered form's, so it points to the metal-polar face.", "method": "Plane-wave PAW DFT in VASP 6.6.1 at 520 eV, with 16 irreducible k-points, Gaussian smearing of 0.15 eV and no spin. For each face the learned potential PET-MAD proposed structures, from a basin-hopping search of the registry and the outermost atoms' places, at one orientation of the electrode. Where it found several low ones, they were ranked by three DFT steps each, in a film of 6 cation planes whose middle was held as in the bulk. The whole stack's atoms and its third cell vector were then relaxed in r²SCAN+rVV10, with PET-MAD proposing the steps. Every other method is a single point on that structure. A barrier is the distance from the Fermi level to the film's band edge, extrapolated to its outermost cations along the straight line of the electrostatic potential at its middle's atoms, whose slope is the field. In a polar (001) fluorite that line is fitted with a tail from each face, which falls to 31% a plane, so its field is the one that the middle would have without the faces' distortions. r²SCAN+rVV10's edges are those of a crystal that repeats the film's middle, on a Γ-centred mesh and without spin–orbit coupling. Each other method's edges are those, moved by its difference from r²SCAN+rVV10 in the bulk. r²SCAN+rVV10, PBEsol, LDA and RPBE, whose gaps are too small, are each self-consistent in the whole stack, as is TASK, whose gap is wider. The values with HSE06's edges keep r²SCAN+rVV10's potential and Fermi level in the stack. Here HSE06 is also self-consistent in the whole stack, electrode included, on a coarser mesh of 6 irreducible k-points. Its difference from r²SCAN+rVV10 on that mesh is added to r²SCAN+rVV10's values on the usual one. A hybrid isn't reliable in metals, so neither HSE06 value is a reference for the other. As a second code, Quantum ESPRESSO 7.5 repeats PBEsol on the same structure and k-points, with PseudoDojo's norm-conserving pseudopotentials at 84 Ry.", "known_errors": "These ideal interfaces miss our marks against measured ones, which are rough, oxidised and full of defects. Our 52 barriers with HSE06's edges are a mean of 0.6 eV (28%) off, counting three that we couldn't calculate as wholly wrong, and their changes between electrodes 0.47 eV (94%), with 71% of signs right. In GaN the Fermi level always came out too near the valence band, by up to 1.2 eV. In our own tests, HSE06 in the whole stack differed from its edges alone by a mean of 0.15 eV, and by up to 0.7 (25%). An electrode twice as thick moved two stacks' barriers by up to 0.07 eV (3%), and Quantum ESPRESSO matched VASP's PBEsol barriers to a mean of 0.01 eV (under 1%). Faces of nearly the same energy can have very different barriers, and the search can miss a lower one. Between HfO₂, Hf₀.₅Zr₀.₅O₂ and ZrO₂ on one electrode, beyond the usual shift between those films, 30% of the barriers differed by over 0.25 eV (14% of their mean), and the worst by 2.5 eV, which can reverse the change on switching. So such a difference may come from the face that was found, and not from the film or electrode.", "numerical_checks": "The relaxation took 4 DFT points, and left a largest force of 0.021 eV/Å. A single point with spin kept some moments, but changed the energy by under 0.005 eV a cell, which is too little to tell whether the stack is magnetic. A finer k-mesh moves PBEsol's barriers by up to 0.034 eV (0.8% of its gap), and the voltage across the film from -0.492 to -0.489 V (by 1%).", "doubts": ["Some of these results are doubtful; see the notes after them."], "the_film's_bulk": {"lattice": "stress-free", "atoms_in_its_cell": 4, "that_cell's_r²SCAN+rVV10_edges_A": [3.101, 3.101, 4.968], "angles_deg": [90.0, 90.0, 120.0], "gaps_eV": {"r²SCAN+rVV10": 4.93, "PBEsol": 4.22, "LDA": 4.32, "RPBE": 4.34, "TASK": 6.01, "HSE06": 5.67}, "the_polar_phase's_r²SCAN+rVV10_polarisation_across_the_film_uC_per_cm2": 135.2, "its_PBEsol_optical_permittivity": 4.7}, "the_electrodes": {"crystal": "rock-salt NbN", "face": "Nb-ended NbN(111)", "r²SCAN+rVV10_bulk_a_b_c_A": [4.403, 4.403, 4.403], "principal_strains_to_fit_the_film_percent": [-0.4, -0.4], "atomic_planes": 7, "atoms_in_its_first_plane": {"Nb": 1}}, "outcome_polarised_upwards": "It stays polar, with 99% of the bulk's polarisation across its middle.", "barriers_at_the_bottom_and_top_eV": {"HSE06's edges on r²SCAN+rVV10's line-up": {"for_electrons": [2.87, 2.34], "for_holes": [2.79, 3.31]}, "r²SCAN+rVV10": {"for_electrons": [2.78, 2.25], "for_holes": [2.14, 2.66]}, "PBEsol": {"for_electrons": [2.33, 1.84], "for_holes": [1.88, 2.37]}, "LDA": {"for_electrons": [2.43, 1.93], "for_holes": [1.88, 2.38]}, "RPBE": {"for_electrons": [2.39, 1.92], "for_holes": [1.93, 2.4]}, "TASK": {"for_electrons": [3.52, 2.99], "for_holes": [2.48, 3.01]}, "HSE06 in the whole stack": {"for_electrons": [3.0, 2.48], "for_holes": [2.65, 3.18]}, "PBEsol in Quantum ESPRESSO": {"for_electrons": [2.32, 1.83], "for_holes": [1.88, 2.36]}}, "upward_field_in_the_film_MV_per_cm": {"r²SCAN+rVV10": -3.0, "PBEsol": -2.8, "LDA": -2.8, "RPBE": -2.7, "TASK": -3.1, "HSE06 in the whole stack": -3.0, "PBEsol in Quantum ESPRESSO": -2.8}, "barriers_on_the_coarser_mesh_eV": {"r²SCAN+rVV10": {"for_electrons": [2.91, 2.19], "for_holes": [2.01, 2.73]}, "HSE06": {"for_electrons": [3.13, 2.42], "for_holes": [2.52, 3.24]}}, "notes_on_the_results": {"doubts": ["In this stack, the top electrode's plane 1, counted from the film, slid over the next by 1.8 Å, out of its crystal's stacking."]}, "run_times": ["search for an interface's structure with the learned potential PET-MAD, 2 runs (15 atoms): 56 to 71 s each on 32 vCPUs (AMD EPYC, Intel Xeon).", "first relaxation of a capacitor with the learned potential PET-MAD, 5 runs (19 to 23 atoms): 11 to 15 s each on 8 vCPUs (AMD EPYC, Intel Xeon).", "PBEsol single points of a capacitor, and of a crystal that repeats its film's middle, in Quantum ESPRESSO (23 atoms): 116 s on 32 vCPUs (AMD EPYC)."]}